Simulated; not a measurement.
{"series": "Ordered monolayers: R = butyl; bare Ir(111); 3.93 molecules per nm²", "what_changes": "the head", "about": "These values are gathered from the members' own records, and the series may have further members that aren't given here. A pair of members is compared in the methods that have both. The methods disagree on it if two put it in opposite orders, each by more than any stated margin, and it's otherwise too close to tell if one is within that margin. Signs are counted likewise. A percentage is null where the mean size is within the margin. Agreement between methods doesn't show that they're right.", "quantities": [{"quantity": "the energy of the equation, per molecule, in eV"}, {"quantity": "the change of work function, in eV", "members": [{"member": "R–COOH → RCOO* + ½ H₂", "r²SCAN+rVV10": -2.04, "optB88-vdW": -1.99, "BEEF-vdW": -1.88}, {"member": "R–C≡CH → RCC* + ½ H₂", "r²SCAN+rVV10": -1.89, "optB88-vdW": -1.85, "BEEF-vdW": -1.75}, {"member": "R–NH₂ → RNH₂*", "r²SCAN+rVV10": -3.13, "optB88-vdW": -3.08, "BEEF-vdW": -3.03}, {"member": "R–OH → RO* + ½ H₂", "optB88-vdW": -1.04, "BEEF-vdW": -0.92}, {"member": "R–SH → RS* + ½ H₂", "r²SCAN+rVV10": -1.97, "optB88-vdW": -1.95, "BEEF-vdW": -1.83}, {"member": "R–SO₃H → RSO₃* + ½ H₂", "r²SCAN+rVV10": -0.46, "optB88-vdW": -0.47, "BEEF-vdW": -0.35}]}]}